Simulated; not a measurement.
{"title": "O dissolved in Ir, between its sites and at its vacancies", "series": ["Light impurities in Ir, at vacancies", "Light impurities in Ir, between the sites", "O in elemental metals, at vacancies", "O in elemental metals, between the sites"], "method": "Plane-wave PAW DFT in VASP 6.6.1, in a neutral periodic cell of the ideal crystal, of fixed size, with no spin–orbit coupling. The supercells have no spin, though PBEsol tested the guest's main structures for a moment. The learned potentials PET-OMat-S 1.0 and PET-MAD-S 1.6 proposed structures and shaped the optimiser's steps, and give none of the values. r²SCAN relaxed them with quicker settings: a coarse 2×2×2 k-mesh, a smearing of 0.2 eV, a cutoff of 400 eV, and softer PAW datasets, some with fewer semicore shells. Those also gave the guest's force constants, by central differences with the host held still. Its final energies are single points at 500 eV, with the recommended or harder datasets, on a 5×5×5 mesh in the coarse mesh's density (Harris's energy), extrapolated from a smearing of 0.1 eV to none. For those each structure was given any symmetry that it had within 0.1 Å, and stretched to those datasets' lattice, which was relaxed at 800 eV. r²SCAN+rVV10, PBEsol and RPBE gave single points at those structures on the coarse mesh, stretched to each one's own lattice (for r²SCAN+rVV10 only to first order, by the pressure), and take r²SCAN's correction for the mesh and its force constants. Each relaxed its own gases and elements.", "search": "Each potential relaxed the guest from starts all over the crystal and within 2.8 Å of each vacancy, and shook the lowest forms. r²SCAN screened the unlike low ones by single points, and relaxed the likeliest. A lower form can be missed, and the guest meets no other defect or guest. Twenty random cases were searched again, harder and from another seed but with the same potentials. They gave no lower interstitial, and one trap that was 0.04 eV lower. ", "definitions": "A solution energy is that of putting one guest atom in the crystal, in the lowest form found, and is positive where that costs energy. It's static unless it has the zero-point energies, of the guest and the gas alone. At a vacancy the guest may take the empty site or lie beside it, and the removed atom joins the host. A binding energy is that gained when an interstitial guest meets a vacancy that is already there. A solubility is the guests per host atom in equilibrium with 1 bar of each named gas, for an ideal gas and guests that don't meet. Above about −2 it only says how far the guest's activity must fall for the solution to be dilute, and any compound that the guest forms with the host would cap it. Values at a temperature count the guest's own harmonic vibrations and its equivalent places, but not the host's vibrations, expansion, melting or changes of phase, which can be worth a decade or two. A relaxation volume is the defect's swelling of the crystal at a fixed shape: the rise in the cell's pressure times its volume, over the bulk modulus for an even scaling of the perfect crystal. A free crystal's can differ much where the crystal is anisotropic or its atoms shift under pressure, and a small one even in sign. The strain energy is roughly what the even swelling would release, and hasn't been taken off.", "known_errors": "The main method was set against measurements of B, C, N or O in metals, few of which are the metals of chips: 4 heats of solution were off by 35% on average (0.32 eV, at worst 0.76, and 1 too high), and their changes between hosts by 29%, with the right sign in 3 of the 3 large ones; 3 heats of solution under −2 eV were off by 3% on average (0.18 eV, at worst 0.25, and 2 too high), and their changes between hosts by 15%, with the right sign in 2 of the 2 large ones; 3 solubilities were off by 1.6 decades on average (at worst 1.6, and 1 too high). That missed our marks for the heats of solution. Any other quantity here is unchecked. In tests, a still finer mesh moved solution and binding energies by up to 0.07 eV (6%) in eight cases, harder datasets at 600 eV by up to 0.04 eV (1%) in six, and a self-consistent density moved five solution energies by up to 0.03 eV (1%). Seventeen metals' vacancies were within 3% of a second program's. The fine mesh's own correction can be 0.6 eV (20 to 60%), so the other methods, which borrow it, aren't wholly independent. The cell's size wasn't tested. Relaxation volumes come from the coarse mesh, and were up to 12% off for five interstitials, and probably about 20% for copper's vacancy, though one doubtful test gave 50%.", "host": {"name": "Ir", "structure": "face-centred cubic", "space_group": "Fm-3m (225)", "r²SCAN lattice constants, Å": [3.853, 3.853, 3.853], "r²SCAN bulk modulus, under a uniform stretch with no relaxation, GPa": 378, "supercell": "108 sites, about 12 Å or more from their images"}, "forms": {"as an interstitial": {"solution energy, eV": {"from O₂ gas": {"static": {"r²SCAN": 2.23, "r²SCAN+rVV10": 2.2, "PBEsol": 2.39, "RPBE": 2.59}, "with zero-point energies": {"r²SCAN": 2.3, "r²SCAN+rVV10": 2.27, "PBEsol": 2.46, "RPBE": 2.66}}, "from H₂O, leaving H₂": {"static": {"r²SCAN": 4.72, "r²SCAN+rVV10": 4.68, "PBEsol": 5.02, "RPBE": 4.95}, "with zero-point energies": {"r²SCAN": 4.54, "r²SCAN+rVV10": 4.51, "PBEsol": 4.85, "RPBE": 4.79}}}, "agreement": "r²SCAN, r²SCAN+rVV10, PBEsol and RPBE put the static solution energy from O₂ gas from 2.20 to 2.59 eV, a spread of 17% of r²SCAN's value.", "log₁₀ of the solubility in this form": {"under O₂": {"100 °C": {"r²SCAN": -35.5, "r²SCAN+rVV10": -35.0, "PBEsol": -37.6, "RPBE": -40.4}, "400 °C": {"r²SCAN": -21.8, "r²SCAN+rVV10": -21.6, "PBEsol": -23.0, "RPBE": -24.5}, "800 °C": {"r²SCAN": -15.4, "r²SCAN+rVV10": -15.3, "PBEsol": -16.2, "RPBE": -17.1}}, "under H₂O and H₂": {"100 °C": {"r²SCAN": -63.8, "r²SCAN+rVV10": -63.3, "PBEsol": -68.0, "RPBE": -67.1}, "400 °C": {"r²SCAN": -36.3, "r²SCAN+rVV10": -36.1, "PBEsol": -38.7, "RPBE": -38.2}, "800 °C": {"r²SCAN": -23.5, "r²SCAN+rVV10": -23.3, "PBEsol": -25.0, "RPBE": -24.7}}}, "r²SCAN's lowest form": {"form": "The guest lies 1.67 Å from the nearest site, which is one of Ir.", "guest's nearest atoms' distances, Å": {"Ir": [1.95, 1.95, 1.95, 1.95]}, "guest's Bader charge, e": -0.89, "guest's Bader volume, Å³": 6.9, "quanta of the guest's vibrations, meV": [84, 84, 84], "relaxation volume, Å³": 12.1, "strain energy of the fixed cell, eV": 0.11, "atoms around the guest (x y z from it, Å)": "Ir 1.12 1.12 1.12; Ir -1.12 -1.12 1.12; Ir 1.12 -1.12 -1.12; Ir -1.12 1.12 -1.12; Ir 0.96 0.96 -2.89; Ir -0.96 -0.96 -2.89; Ir 0.96 -0.96 2.89; Ir -0.96 0.96 2.89; Ir -2.89 0.96 0.96; Ir 2.89 -0.96 0.96; Ir 0.96 -2.89 0.96; Ir -0.96 2.89 0.96; Ir -2.89 -0.96 -0.96; Ir 2.89 0.96 -0.96; Ir 0.96 2.89 -0.96; Ir -0.96 -2.89 -0.96"}}, "at a vacancy": {"lone vacancy's formation energy, eV": {"r²SCAN": 1.64, "r²SCAN+rVV10": 1.8, "PBEsol": 1.82, "RPBE": 1.46}, "solution energy, with the making of the vacancy, eV": {"from O₂ gas": {"static": {"r²SCAN": 1.86, "r²SCAN+rVV10": 1.89, "PBEsol": 1.97, "RPBE": 2.08}, "with zero-point energies": {"r²SCAN": 1.91, "r²SCAN+rVV10": 1.94, "PBEsol": 2.02, "RPBE": 2.13}}, "from H₂O, leaving H₂": {"static": {"r²SCAN": 4.35, "r²SCAN+rVV10": 4.38, "PBEsol": 4.61, "RPBE": 4.45}, "with zero-point energies": {"r²SCAN": 4.14, "r²SCAN+rVV10": 4.17, "PBEsol": 4.41, "RPBE": 4.25}}}, "binding energy, eV": {"static": {"r²SCAN": 2.0, "r²SCAN+rVV10": 2.11, "PBEsol": 2.24, "RPBE": 1.96}, "with zero-point energies": {"r²SCAN": 2.03, "r²SCAN+rVV10": 2.14, "PBEsol": 2.27, "RPBE": 2.0}}, "agreement": "r²SCAN, r²SCAN+rVV10, PBEsol and RPBE put the static binding energy from 1.96 to 2.24 eV, a spread of 14% of r²SCAN's value.", "log₁₀ of the vacancies per host atom that would trap half of the guests": {"100 °C": {"r²SCAN": -28.1, "r²SCAN+rVV10": -29.6, "PBEsol": -31.3, "RPBE": -27.7}, "400 °C": {"r²SCAN": -16.0, "r²SCAN+rVV10": -16.8, "PBEsol": -17.8, "RPBE": -15.7}, "800 °C": {"r²SCAN": -10.4, "r²SCAN+rVV10": -10.9, "PBEsol": -11.5, "RPBE": -10.2}}, "log₁₀ of the solubility in this form, with vacancies in equilibrium": {"under O₂": {"100 °C": {"r²SCAN": -29.4, "r²SCAN+rVV10": -29.8, "PBEsol": -30.9, "RPBE": -32.4}, "400 °C": {"r²SCAN": -18.1, "r²SCAN+rVV10": -18.3, "PBEsol": -18.9, "RPBE": -19.7}, "800 °C": {"r²SCAN": -12.7, "r²SCAN+rVV10": -12.9, "PBEsol": -13.2, "RPBE": -13.8}}, "under H₂O and H₂": {"100 °C": {"r²SCAN": -57.7, "r²SCAN+rVV10": -58.1, "PBEsol": -61.3, "RPBE": -59.2}, "400 °C": {"r²SCAN": -32.6, "r²SCAN+rVV10": -32.8, "PBEsol": -34.6, "RPBE": -33.4}, "800 °C": {"r²SCAN": -20.8, "r²SCAN+rVV10": -20.9, "PBEsol": -22.0, "RPBE": -21.3}}}, "in r²SCAN": {"form": "The guest lies 1.11 Å from the nearest site, which is one of Ir. Site with no atom of its own within 0.7 Å: Ir (1.1 Å from the guest).", "guest's nearest atoms' distances, Å": {"Ir": [2.0, 2.0, 2.0]}, "guest's Bader charge, e": -0.79, "guest's Bader volume, Å³": 8.7, "quanta of the guest's vibrations, meV": [58, 64, 64], "relaxation volume, Å³": 0.5, "strain energy of the fixed cell, eV": 0.0, "atoms around the guest (x y z from it, Å)": "Ir -1.32 1.32 0.73; Ir 0.73 1.32 -1.32; Ir -1.32 -0.73 -1.32; Ir -1.28 -2.58 0.65; Ir 2.58 1.28 0.65; Ir 0.65 -2.58 -1.28; Ir 2.58 -0.65 -1.28; Ir 0.65 1.28 2.58; Ir -1.28 -0.65 2.58; Ir 0.65 3.21 0.65; Ir -3.21 -0.65 0.65; Ir 0.65 -0.65 -3.21"}}}, "run_times": ["a perfect crystal, relaxed in r²SCAN in VASP, 3 runs (1 atoms): 59 to 123 s each on 32 vCPUs (AMD EPYC, Intel Xeon).", "a perfect crystal, relaxed in PBEsol in VASP, 2 runs (1 atoms): 42 to 45 s each on 32 vCPUs (AMD EPYC).", "a perfect crystal, relaxed in RPBE in VASP, 2 runs (1 atoms): 52 to 57 s each on 32 vCPUs (AMD EPYC).", "a perfect crystal, relaxed in r²SCAN+rVV10 in VASP, 2 runs (1 atoms): 91 to 92 s each on 32 vCPUs (AMD EPYC).", "a reference gas, relaxed in r²SCAN in VASP, with its vibrations, 3 runs (2 to 3 atoms): 197 to 478 s each on 16 vCPUs (AMD EPYC).", "a reference gas, relaxed in PBEsol in VASP, with its vibrations, 3 runs (2 to 3 atoms): 195 to 297 s each on 16 vCPUs (AMD EPYC, Intel Xeon).", "a reference gas, relaxed in RPBE in VASP, with its vibrations, 3 runs (2 to 3 atoms): 90 to 297 s each on 16 vCPUs (AMD EPYC, Intel Xeon).", "a reference gas, relaxed in r²SCAN+rVV10 in VASP, with its vibrations, 3 runs (2 to 3 atoms): 550 to 1,077 s each on 16 vCPUs (AMD EPYC).", "single points in r²SCAN and r²SCAN+rVV10 in VASP, with Bader charges by critic2, and r²SCAN's levels on the fine mesh, 6 runs (107 to 109 atoms): 2,092 to 5,402 s each on 32 vCPUs (AMD EPYC, Intel Xeon).", "a PBEsol single point in VASP, on the coarse mesh, 6 runs (107 to 109 atoms): 671 to 966 s each on 16 vCPUs (AMD EPYC, Intel Xeon).", "a RPBE single point in VASP, on the coarse mesh, 6 runs (107 to 109 atoms): 690 to 1,534 s each on 16 vCPUs (AMD EPYC, Intel Xeon).", "a search for forms and paths with the learned potential PET-OMat-S 1.0, which only proposes structures (109 atoms): 552 s on 8 vCPUs (AMD EPYC).", "a search for forms and paths with the learned potential PET-MAD-S 1.6, which only proposes structures (109 atoms): 1,665 s on 8 vCPUs (AMD EPYC).", "the choice of the next runs, with any further paths from the learned potential PET-OMat-S 1.0, 7 runs: 2 to 29 s each on 4 vCPUs (AMD EPYC, Intel Xeon).", "a r²SCAN single point in VASP, to screen a proposed structure, 9 runs (108 to 109 atoms): 768 to 1,669 s each on 16 vCPUs (AMD EPYC, Intel Xeon).", "a r²SCAN relaxation in VASP, with the guest's force constants, 3 runs (108 to 109 atoms): 3,761 to 8,135 s each on 32 vCPUs (AMD EPYC, Intel Xeon).", "a r²SCAN search for a saddle in VASP, with the guest's force constants and a descent to its ends, 3 runs (109 atoms): 4,193 to 7,117 s each on 32 vCPUs (AMD EPYC, Intel Xeon).", "PBEsol single points in VASP, with and without spin, 3 runs (108 to 109 atoms): 2,429 to 2,996 s each on 16 vCPUs (AMD EPYC).", "a search for single sites' forms with the learned potential PET-MAD-S 1.6, which only proposes structures (107 atoms): 290 s on 4 vCPUs (AMD EPYC).", "a search for single sites' forms with the learned potential PET-OMat-S 1.0, which only proposes structures (107 atoms): 127 s on 4 vCPUs (AMD EPYC).", "a r²SCAN relaxation in VASP (107 atoms): 1,349 s on 32 vCPUs (AMD EPYC).", "a search for the guest's forms at a vacancy with the learned potential PET-OMat-S 1.0, which only proposes structures (108 atoms): 178 s on 8 vCPUs (AMD EPYC).", "a search for the guest's forms at a vacancy with the learned potential PET-MAD-S 1.6, which only proposes structures (108 atoms): 265 s on 8 vCPUs (AMD EPYC)."]}